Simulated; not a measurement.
{"material": "P6₃/mmc MoTe₂(0001) on P6₃/mmc LiO(0001)", "family": "junctions of semiconductors and insulators", "design": {"substrate": "LiO", "film": "MoTe2", "fit": 1}, "method": "One abrupt interface between two stoichiometric slabs in vacuum, at 0 K, with the film strained to the substrate. Indices are on the axes of each space group's standard setting. Each crystal was relaxed beforehand in r²SCAN+rVV10 in VASP. The learned potential PET-MAD ranked its faces and endings, and with D3 chose the arrangement, and but for magnetic metals and some other magnets set the film's thinning and inner displacements and each slab's far face, which DFT holds as they are. r²SCAN+rVV10 in our DFT code (PAW, 480 eV, dipole correction) relaxed up to 6 Å on each side of the interface, and the same atoms of each slab alone, for up to three pairs of endings. The values are those of the pair with the highest work of separation less the cost of its two cuts, which is the potential's less what the bare slabs gain in DFT. Band edges are those of the unstrained bulk crystals in HSE06, plus any spin–orbit shift from r²SCAN in VASP, lined up by the atoms' potentials in each slab's middle, and followed to the interface along any field there.", "check_against_measurements": {"summary": "The valence offsets were compared with published measurements on 103 pairs, whatever face was measured, and the conduction offsets on 40, many of them derived from measured gaps. They were 0.91 and 0.93 eV off (root mean square). Half of the valence offsets were within 0.38 eV, but 19 missed by over 1 eV, and the worst by 3.9 eV. Sorted afterwards, those with a face that is said to be made neutral by a partly filled plane, or with a warning of a field, did no better than predicting no change, and those with a gap of over 6 eV were about 1.2 eV off. The work and the dipole are unchecked. About a fifth of the library was added after this comparison: most of its magnets, ordered alloys and semimetals, every crystal of over 24 atoms, and those with Pr, Nd or a noble gas.", "properties": {"valence offset": {"bar": "missed, with a mean error in a change of 0.92 eV, against a bar of 0.35 and 1.76 for predicting no change", "least_change_taken_as_resolved": "0.95 eV"}, "conduction offset": {"bar": "missed, with a mean error in a change of 0.70 eV, against a bar of 0.35 and 1.42 for predicting no change", "least_change_taken_as_resolved": "0.95 eV"}}}, "warnings": ["Nothing tests how far the two crystals would react in time, or whether this interface could be grown. Other faces, endings or oxygen contents can give very different values."], "caution": "Some of these results are doubtful; see the notes after them.", "substrate": {"formula": "LiO", "space_group": "P6_3/mmc", "lattice_lengths_A": [3.1, 3.1, 7.562], "face": "(0001)", "cells_in_the_ending": 2, "outer_planes_before_relaxing": "Li, O₂ at 1.1 Å, Li₂ at 1.9 Å, O₂ at 2.7 Å", "on_the_relaxed_bare_face": "each element's outermost atom lies at a depth of 0.0 Å for Li and 0.6 Å for O", "hse06_gap_eV": 4.36, "r2scan_rvv10_gap_without_spin_orbit_coupling_eV": 2.72, "spin_orbit_coupling_included": false, "bare_ionisation_energy_eV": 4.11, "bare_electron_affinity_eV": -0.25}, "film": {"formula": "MoTe2", "space_group": "P6_3/mmc", "lattice_lengths_A": [3.546, 3.546, 14.239], "face": "(0001)", "cells_in_the_ending": 1, "outer_planes_before_relaxing": "Te, Mo at 1.8 Å", "on_the_relaxed_bare_face": "each element's outermost atom lies at a depth of 0.0 Å for Te and 1.8 Å for Mo", "note": "The lattice lengths are the unstrained crystal's, and the bare levels the strained film's.", "hse06_gap_eV": 1.21, "r2scan_rvv10_gap_without_spin_orbit_coupling_eV": 0.9, "spin_orbit_coupling_included": true, "bare_ionisation_energy_eV": 5.17, "bare_electron_affinity_eV": 3.96}, "fit": "3 cells of MoTe₂(0001) on 4 of LiO(0001), with [01-10] along [11-20], in 33.3 Å² and 116 atoms; the film is strained by +1.0% and +1.0% in the plane and −0.6% along its normal", "values": {"valence_offset_eV": 0.06, "conduction_offset_eV": -3.09, "work_of_separation_J_per_m2": 0.36, "shortest_distance_across_A": 2.81, "interface_dipole_eV": 1.11, "alignment": "between types I and II, as the two valence edges are nearly level"}, "standard_errors": {}, "definitions": {"valence_offset_eV": "The film's valence edge less the substrate's.", "conduction_offset_eV": "The film's conduction edge less the substrate's.", "work_of_separation_J_per_m2": "The energy to part the interface into two relaxed slabs, with the film still strained.", "shortest_distance_across_A": "The shortest distance between an atom of the substrate and one of the film.", "interface_dipole_eV": "How far joining raises the film's levels against the substrate's, from where a common vacuum level puts them."}, "search": ["the learned potential PET-MAD, with D3's dispersion, relaxed 32 placings, and has a work of separation of 0.56 J/m² for this one", "LiO(0001) is made neutral by a partly filled outer plane, and ends, before relaxing and in 2 cells of its face, in Li, O₂ at 1.1 Å, Li₂ at 1.9 Å, O₂ at 2.7 Å", "MoTe₂ ends, before relaxing and in one cell of its face, in Te, Mo at 1.8 Å"], "other_endings": [], "bonding": "shortest distance across 2.81 Å (Te–Li, the film's atom first); contacts within 1.17 times their covalent radii and 0.7 Å of both atoms' shortest: Te–Li 6.0 per nm² at 2.81–2.91 Å", "structure": {"cell_A": [[-6.201, 0.0, 0.0], [3.1, -5.37, 0.0], [0.0, 0.0, 60.48]], "symbols": "Li O O Li Li O O Li Li O O Li Li O O Li Li O O Li Li O O Li Li O O Li Li O O Li Li O O Li Li O O Li Li O O Li Li O O Li Li O O Li Li O O Li Li O O Li Li O O Li Li O O Li Li O O Li Li O O Li Li O O Li Te Mo Te Te Mo Te Te Mo Te Te Mo Te Te Mo Te Te Mo Te Te Mo Te Te Mo Te Te Mo Te Te Mo Te Te Mo Te Te Mo Te", "substrate_atoms": 80, "positions_from_the_learned_potential_A": [[1.52, -2.71, 7.63], [-1.48, -0.86, 8.36], [-3.14, -3.61, 8.21], [-0.08, -1.84, 9.11], [-1.46, -4.42, 8.89], [-1.53, -0.89, 9.89], [-3.13, -3.59, 9.73], [-4.64, -2.68, 10.91], [-1.56, -2.69, 10.92], [-0.0, -1.79, 12.03], [-1.55, -4.48, 12.03], [-1.55, -0.9, 12.8], [-3.1, -3.58, 12.8], [-0.0, -1.79, 13.57], [-1.55, -4.48, 13.57], [1.55, -2.69, 14.69], [-1.55, -2.69, 14.69], [-1.55, -0.9, 15.81], [-3.1, -3.58, 15.81], [-0.0, -1.79, 16.58], [-1.55, -4.48, 16.58], [-1.55, -0.9, 17.35], [-3.1, -3.58, 17.35], [1.55, -2.69, 18.47], [-1.55, -2.69, 18.47], [-0.0, -1.79, 19.59], [-1.55, -4.48, 19.59], [-1.55, -0.9, 20.36], [-3.1, -3.58, 20.36], [-0.0, -1.79, 21.11], [-1.55, -4.48, 21.11], [1.53, -2.7, 22.25], [-1.54, -2.69, 22.26], [-1.57, -0.92, 23.38], [-3.08, -3.58, 23.24], [0.09, -1.75, 24.28], [-1.63, -4.53, 24.06], [-1.6, -0.93, 24.9], [-3.03, -3.55, 24.76], [-1.6, -2.72, 25.59], [-0.03, -0.02, 7.63], [0.07, -3.54, 8.36], [-4.69, -0.92, 8.21], [1.47, -4.53, 9.11], [-3.01, -1.73, 8.89], [0.02, -3.57, 9.89], [-4.68, -0.91, 9.73], [-3.09, -5.37, 10.91], [-3.11, -0.01, 10.92], [1.55, -4.48, 12.03], [-3.1, -1.79, 12.03], [-0.0, -3.58, 12.8], [-4.65, -0.9, 12.8], [1.55, -4.48, 13.57], [-3.1, -1.79, 13.57], [0.0, 0.0, 14.69], [-3.1, 0.0, 14.69], [-0.0, -3.58, 15.81], [-4.65, -0.9, 15.81], [1.55, -4.48, 16.58], [-3.1, -1.79, 16.58], [-0.0, -3.58, 17.35], [-4.65, -0.9, 17.35], [0.0, 0.0, 18.47], [-3.1, 0.0, 18.47], [1.55, -4.48, 19.59], [-3.1, -1.79, 19.59], [-0.0, -3.58, 20.36], [-4.65, -0.9, 20.36], [1.55, -4.48, 21.11], [-3.1, -1.79, 21.11], [-0.02, -0.02, 22.25], [0.01, -5.37, 22.26], [-0.02, -3.6, 23.4], [-4.63, -0.89, 23.25], [1.64, -4.43, 24.28], [-3.17, -1.84, 24.04], [-0.05, -3.62, 24.92], [-4.59, -0.87, 24.77], [-3.14, -0.04, 25.58], [-1.38, -1.73, 52.85], [0.68, -5.31, 51.07], [-1.38, -1.72, 49.29], [0.68, -5.31, 45.92], [-1.39, -1.73, 44.13], [0.68, -5.31, 42.35], [-1.38, -1.73, 38.84], [0.68, -5.31, 37.06], [-1.38, -1.73, 35.27], [0.66, -5.27, 31.78], [-1.39, -1.7, 30.01], [0.66, -5.28, 28.26], [1.72, -3.52, 52.85], [0.68, -1.73, 51.07], [1.72, -3.51, 49.29], [0.68, -1.73, 45.92], [1.71, -3.52, 44.13], [0.68, -1.73, 42.35], [1.72, -3.52, 38.84], [0.68, -1.73, 37.06], [1.72, -3.52, 35.27], [0.66, -1.7, 31.79], [1.69, -3.46, 30.0], [0.66, -1.69, 28.19], [-1.38, -5.31, 52.85], [-2.42, -3.52, 51.07], [-1.38, -5.3, 49.29], [-2.42, -3.52, 45.92], [-1.39, -5.31, 44.13], [-2.42, -3.52, 42.35], [-1.38, -5.31, 38.84], [-2.42, -3.52, 37.06], [-1.38, -5.31, 35.27], [-2.44, -3.48, 31.78], [-1.42, -5.29, 30.01], [-2.44, -3.49, 28.23]], "relaxed_positions_A": [[1.52, -2.71, 7.63], [-1.48, -0.86, 8.36], [-3.14, -3.61, 8.21], [-0.08, -1.84, 9.11], [-1.46, -4.42, 8.89], [-1.53, -0.89, 9.89], [-3.13, -3.59, 9.73], [-4.64, -2.68, 10.91], [-1.56, -2.69, 10.92], [0.0, -1.79, 12.03], [-1.55, -4.48, 12.03], [-1.55, -0.9, 12.8], [-3.1, -3.58, 12.8], [0.0, -1.79, 13.57], [-1.55, -4.48, 13.57], [1.55, -2.69, 14.69], [-1.55, -2.69, 14.69], [-1.55, -0.9, 15.81], [-3.1, -3.58, 15.81], [0.0, -1.79, 16.58], [-1.55, -4.48, 16.58], [-1.55, -0.9, 17.35], [-3.1, -3.58, 17.35], [1.55, -2.69, 18.47], [-1.55, -2.69, 18.47], [0.0, -1.79, 19.59], [-1.55, -4.48, 19.59], [-1.55, -0.9, 20.36], [-3.1, -3.58, 20.36], [-0.0, -1.79, 21.12], [-1.55, -4.48, 21.11], [1.53, -2.7, 22.24], [-1.54, -2.68, 22.26], [-1.57, -0.91, 23.43], [-3.09, -3.58, 23.29], [0.09, -1.74, 24.29], [-1.63, -4.52, 24.06], [-1.59, -0.92, 24.96], [-3.03, -3.54, 24.81], [-1.58, -2.7, 25.6], [-0.03, -0.02, 7.63], [0.07, -3.54, 8.36], [-4.69, -0.92, 8.21], [1.47, -4.53, 9.11], [-3.01, -1.73, 8.89], [0.02, -3.57, 9.89], [-4.68, -0.91, 9.73], [-3.09, -5.37, 10.91], [-3.11, -0.01, 10.92], [1.55, -4.48, 12.03], [-3.1, -1.79, 12.03], [0.0, -3.58, 12.8], [-4.65, -0.9, 12.8], [1.55, -4.48, 13.57], [-3.1, -1.79, 13.57], [0.0, 0.0, 14.69], [-3.1, 0.0, 14.69], [0.0, -3.58, 15.81], [-4.65, -0.9, 15.81], [1.55, -4.48, 16.58], [-3.1, -1.79, 16.58], [0.0, -3.58, 17.35], [-4.65, -0.9, 17.35], [0.0, 0.0, 18.47], [-3.1, 0.0, 18.47], [1.55, -4.48, 19.59], [-3.1, -1.79, 19.59], [0.0, -3.58, 20.36], [-4.65, -0.9, 20.36], [1.55, -4.48, 21.12], [-3.1, -1.79, 21.11], [-0.02, -0.01, 22.24], [0.01, -5.36, 22.26], [-0.02, -3.59, 23.44], [-4.64, -0.89, 23.3], [1.65, -4.42, 24.29], [-3.18, -1.84, 24.06], [-0.04, -3.6, 24.97], [-4.58, -0.86, 24.82], [-3.13, -0.02, 25.58], [-1.4, -1.7, 52.87], [0.66, -5.27, 51.09], [-1.4, -1.69, 49.31], [0.66, -5.28, 45.94], [-1.41, -1.7, 44.15], [0.66, -5.28, 42.37], [-1.41, -1.7, 38.86], [0.66, -5.28, 37.08], [-1.4, -1.7, 35.29], [0.66, -5.28, 31.79], [-1.38, -1.71, 30.03], [0.66, -5.28, 28.3], [1.7, -3.49, 52.87], [0.66, -1.69, 51.09], [1.7, -3.48, 49.31], [0.66, -1.7, 45.94], [1.69, -3.49, 44.15], [0.66, -1.7, 42.37], [1.7, -3.49, 38.86], [0.66, -1.7, 37.08], [1.7, -3.49, 35.29], [0.66, -1.7, 31.83], [1.69, -3.45, 30.02], [0.66, -1.7, 28.21], [-1.4, -5.28, 52.87], [-2.44, -3.48, 51.09], [-1.4, -5.27, 49.31], [-2.44, -3.49, 45.94], [-1.41, -5.28, 44.15], [-2.44, -3.49, 42.37], [-1.41, -5.28, 38.86], [-2.44, -3.49, 37.08], [-1.4, -5.28, 35.29], [-2.44, -3.49, 31.81], [-1.43, -5.3, 30.03], [-2.44, -3.49, 28.26]], "largest_force_eV_per_A": 0.016}, "notes_on_the_results": {"warnings": ["LiO's bare levels, and so the dipole, are those of its partly filled plane, and may be far from a real surface's. So may the line-up, where the crystals hardly bond."]}, "run_times": ["structure search with the learned potential PET-MAD and D3 (116 atoms): 214 s on 16 vCPUs (AMD EPYC).", "r²SCAN+rVV10 potentials and edges of a bulk crystal in our DFT code, 2 runs (6 to 8 atoms): 4 s each on 16 vCPUs (AMD EPYC).", "HSE06 band edges of a bulk crystal in our DFT code, 2 runs (6 to 8 atoms): 3 to 31 s each on 16 vCPUs (AMD EPYC, Intel Xeon).", "r²SCAN+rVV10 relaxation of a slab in our DFT code, 3 runs (36 to 116 atoms): 27 to 288 s each on 16 vCPUs (AMD EPYC).", "r²SCAN+rVV10 single point of a slab in our DFT code, 3 runs (36 to 116 atoms): 21 to 76 s each on 16 vCPUs (AMD EPYC)."]}